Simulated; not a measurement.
{"formula": "NiIrSn2", "space_group": "Pmma", "property": "plasma frequency and Fermi velocity", "method": {"name": "r²SCAN", "program": "The DFT code and BoltzTraP2 26.3.1", "known_error": "In our tests on 28 metals, its plasma frequencies missed the measured ones by 13% in the median and were mostly too high, most of all in the magnets Fe and FeSn, at 1.7 and 2.6 times the measured."}, "notes": ["The sums over the Fermi surface are at 300 K, without spin–orbit coupling. The plasma frequency is Drude's, unscreened. All electrons are taken to have one mean free path λ, which isn't calculated. Correlations that make electrons heavier are left out."], "caution": "Some of these results are doubtful; see the notes after them.", "values": {"plasma_frequency_eV": 5.53, "rms_fermi_velocity_1e5_m_per_s": 6.72, "resistivity_times_mean_free_path_1e-16_ohm_m2": 11.5, "lowest_plasma_frequency_eV": 4.82, "highest_plasma_frequency_eV": 6.21, "resistivity_times_mean_free_path_along_best_axis_1e-16_ohm_m2": 9.59, "resistivity_times_mean_free_path_along_worst_axis_1e-16_ohm_m2": 13.1}, "structure": {"cell": {"a": 5.462, "b": 3.942, "c": 6.836}, "sites": [["Ni", "2a", 0, 0, 0], ["Ir", "2d", 0, 0.5, 0.5], ["Sn", "2e", 0.25, 0, 0.3226], ["Sn", "2f", 0.25, 0.5, 0.8414]], "relaxed_in": "r²SCAN", "starting_structure": "a guess, made by putting other elements into a known structure and scaling its cell"}, "ground_state": {"method": "r²SCAN", "program": "dft", "energy_above_hull_meV_per_atom": 64, "magnetic_order": "none"}, "notes_on_the_results": {"notes": ["The plasma frequency is 6.21 eV along b, 5.46 along c and 4.82 along a, with a root mean square of 5.53. On their own k-mesh, these sums have 0.48 states per eV and atom at the Fermi level.", "The resistivity times λ is 9.59 × 10⁻¹⁶ Ω m² along b, 12.3 along c and 13.1 along a, with a harmonic mean of 11.5.", "A check of the slopes at some points suggests that the interpolation makes the plasma frequency about 3% too low.", "The remaining notes are on the crystal's structure and ground state.", "The crystal's relaxation began in space group Pmc2_1 with 8 atoms in the primitive cell, and ended within 0.03 Å of the higher symmetry of space group Pmma.", "The crystal lies 64 meV per atom above another structure of this formula, one built by analogy with a form of NiIrGe₂, in space group Pnnm."]}, "run_times": {"this_property": ["r²SCAN single point with band energies (8 atoms, 280 k-points, bands at 96 k-points): 41 s on 4 vCPUs (Intel Xeon).", "r²SCAN single point with band energies, 20 runs (8 atoms, 280 k-points): from 17 s (bands at 236 k-points) to 1.9 min (bands at 1,470 k-points) on 16 vCPUs (Intel Xeon), summing to 18 min.", "BoltzTraP2, band interpolation and Boltzmann transport, 4 runs (8 atoms): from 9 s (6 bands, 96 irreducible k-points) to 18 s (7 bands, 1,575 irreducible k-points) on 4 vCPUs (Intel Xeon), summing to 46 s.", "BoltzTraP2, band interpolation and Boltzmann transport, 2 runs (8 atoms, 7 bands): 59 s (4,250 irreducible k-points) and 8.8 min (11,760 irreducible k-points) on 32 vCPUs.", "Together these used 10 vCPU-hours."]}}